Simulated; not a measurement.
{"formula": "Sc2Pt5Zn", "space_group": "Pbam", "property": "Bader charges", "method": {"name": "r²SCAN, with Bader's analysis of the density", "program": "our DFT code", "known_error": "In our tests on over 100 crystals, our DFT code's and VASP's mean charges of an element differed by 0.01 e in the median, and by about 0.3 e at most, in perchlorates, where our DFT code's match a calculation with all the electrons."}, "notes": ["Sites are numbered by element in the order of the structure's list, and are given only where an element's atoms differ by 0.05 e or more.", "A Bader charge is not an oxidation state: in a salt it's usually smaller, and in an alloy it also counts how the atoms share the space.", "Our own script averages the atoms' charges, and gives any maximum of the density on a bond between two like atoms of a non-metal or metalloid to those atoms.", "Electrons between the atoms, as in an electride, count as an atom's unless the density has a maximum there.", "The values leave out spin–orbit coupling."], "structure": {"cell": {"a": 5.59, "b": 11.09, "c": 4.035}, "sites": [["Sc", "4g", 0.2133, 0.1343, 0], ["Pt", "2b", 0, 0, 0.5], ["Pt", "4g", 0.2177, 0.3855, 0], ["Pt", "4h", 0.0354, 0.7466, 0.5], ["Zn", "2d", 0, 0.5, 0.5]], "relaxed_in": "r²SCAN", "starting_structure": "a guess, made by putting other elements into another crystal's structure, and relaxing or resizing it with learned potentials"}, "values": {"mean_charges_e": {"Sc": 1.71, "Pt": -0.77, "Zn": 0.45}, "charges_of_unlike_sites_e": {"Pt1": -0.78, "Pt2": -0.81, "Pt3": -0.73}, "mean_basin_volumes_Å3": {"Sc": 9.2, "Pt": 19.1, "Zn": 11.4}}, "ground_state": {"method": "r²SCAN", "program": "our DFT code", "energy_above_hull_meV_per_atom": 0, "magnetic_order": "none"}, "run_times": {"this_property": ["Our DFT code, r²SCAN single point with Bader charges (16 atoms, 378 k-points): 19 s on 16 vCPUs (AMD EPYC)."]}}